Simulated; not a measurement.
{"formula": "LiBi3O4At2", "space_group": "Amm2", "property": "effective masses", "method": {"name": "r²SCAN without spin–orbit coupling or phonons, as the bare bands' conductivity masses, averaged over each edge's carriers at 300 K", "program": "The DFT code and BoltzTraP2 26.3.1"}, "notes": ["A carrier's mass is the harmonic mean over directions.", "The distance to the next band is the least at one k-point, among the states within 0.1 eV of the edge.", "Spin–orbit coupling on its heavy atoms can change the masses markedly.", "Values are capped at 50 mₑ. A heavier mass is only rough, and the interpolation's noise can make it far too light.", "Coordinates of k are in the reciprocal axes of the conventional cell.", "The remaining notes are on the crystal's structure and ground state.", "Nearly all the compounds of At from which the hull is built are copies of like elements' compounds, so a missing competing phase is likelier than usual.", "Spin–orbit coupling, left out unless a result names it, is strong in At. In our r²SCAN tests it raised four astatides' formation energies by 0.2 eV per At atom, lowered KAtF₄'s by as much, and narrowed the astatides' gaps by up to 0.9 eV.", "The ground state's two gaps alone don't show whether spin–orbit coupling has inverted the bands.", "The gap in r²SCAN is typically 20 to 30% too narrow, by our tests.", "With spin–orbit coupling a gap in r²SCAN is usually too narrow, unless the bands are inverted, so it needn't be nearer the real one than the gap without."], "caution": "Some of these results are doubtful; see the notes after them.", "structure": {"cell": {"a": 5.63, "b": 5.639, "c": 13.755}, "sites": [["Li", "2a", 0, 0, 0], ["Bi", "2a", 0, 0, 0.3775], ["Bi", "2b", 0.5, 0, 0.5401], ["Bi", "2b", 0.5, 0, 0.8797], ["O", "8f", 0.2539, 0.2453, 0.4585], ["At", "2a", 0, 0, 0.7183], ["At", "2b", 0.5, 0, 0.2076]], "relaxed_in": "r²SCAN", "starting_structure": "a guess, made by putting other elements into another crystal's structure, with its cell estimated from like compounds, by learned potentials and a fit to DFT's volumes"}, "values": {"electron_mass_mₑ": 0.39, "electron_masses_by_direction_mₑ": {"along b": 0.26, "along a": 0.32, "along c": 1.3}, "electron_density_of_states_mass_mₑ": 0.46, "effective_density_of_conduction_states_at_300_K_per_cm3": 7.8e+18, "conduction_bottom_at": "zone-boundary point k = (0, 0, 1)", "distance_to_the_next_conduction_band_eV": 0.25, "hole_mass_mₑ": 0.68, "hole_masses_by_direction_mₑ": {"along b": 0.42, "along a": 0.5, "along c": "over 50"}, "hole_density_of_states_mass_mₑ": 1.9, "effective_density_of_valence_states_at_300_K_per_cm3": 6.6e+19, "valence_top_at": "zone-boundary point k = (0.5, 0.5, 0.5)", "distance_to_the_next_valence_band_eV": 0.17}, "ground_state": {"method": "r²SCAN", "program": "dft", "energy_above_hull_meV_per_atom": 0, "magnetic_order": "none"}, "notes_on_the_results": {"notes": ["Holes, whose edge lies at the zone-boundary point k = (0.5, 0.5, 0.5): 0.42 mₑ along b, 0.50 along a and 290 along c, with a harmonic mean of 0.68. Their density-of-states mass, with all bands and valleys, is 1.91 mₑ. At the edge's own wavevector, the next band lies 0.18 eV lower. Among the states within 0.1 eV of the edge, that vertical distance falls to about 0.17 eV.", "Spin–orbit coupling may invert these bands, which would make these masses false."], "on_the_method": {"known_error": "Spin–orbit coupling takes much of this crystal's gap, so these masses can be far off, which our tests don't cover."}}, "run_times": {"this_property": ["r²SCAN single point with band energies, 2 runs (10 atoms, 48 k-points): 17 s (bands at 1 k-point) and 56 s (bands at 58 k-points) on 4 vCPUs (Intel Xeon).", "r²SCAN single point with band energies, 5 runs (10 atoms, 48 k-points): from 23 s (bands at 261 k-points) to 54 s (bands at 249 k-points) on 16 vCPUs (Intel Xeon), summing to 3.0 min.", "BoltzTraP2, band interpolation and Boltzmann transport (10 atoms, 4 bands, 789 irreducible k-points): 21 s on 4 vCPUs (Intel Xeon).", "Together these used 54 vCPU-minutes."]}}